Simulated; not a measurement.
{"material": "Pm-3m VIr₃(110) on P4₂/mnm SnO₂(100)", "family": "metals on semiconductors and insulators", "design": {"substrate": "SnO2", "film": "VIr3", "fit": 1}, "method": "One abrupt interface between two stoichiometric slabs in vacuum, at 0 K, with the film strained to the substrate. Indices are on the axes of each space group's standard setting. Each crystal was relaxed beforehand in r²SCAN+rVV10 in VASP. The learned potential PET-MAD ranked its faces and endings, and with D3 chose the arrangement, and but for magnetic metals and some other magnets set the film's thinning and inner displacements and each slab's far face, which DFT holds as they are. r²SCAN+rVV10 in our DFT code (PAW, 480 eV, dipole correction) relaxed up to 6 Å on each side of the interface, and the same atoms of each slab alone, for up to three pairs of endings. The values are those of the pair with the highest work of separation less the cost of its two cuts, which is the potential's less what the bare slabs gain in DFT. Band edges are those of the unstrained bulk crystals in HSE06, plus any spin–orbit shift from r²SCAN in VASP, lined up by the atoms' potentials in each slab's middle, and followed to the interface along any field there.", "check_against_measurements": {"summary": "The barriers were compared with published measurements on 249 pairs, whatever face was measured and with a pair's two barriers related by its measured gap, and were 0.45 eV off for electrons and 0.53 for holes (root mean square), with the largest misses on wide gaps. Their differences between two substrates under one metal beat predicting none, though for electrons only narrowly without the gaps of over 5 eV, but those between two metals on one substrate didn't: they were 0.44 eV off against 0.38, though 70% of those measured at 0.2 eV or more had the right sign. The works were compared with those of 62 pairs, mostly from liquid drops on ceramics or glass and then raised by 28% (the median by which the solid metals' calculated surface energies exceed their liquids' measured surface tensions), and were 0.76 J/m² too high on average, most of all on nitrides, SiC and diamond, and their differences were worse than predicting none (1.04 against 0.54 J/m²). The dipole is unchecked. Where two metals' barriers were calculated to differ by 0.65 eV or more, the measured difference was typically a third of that, so a ranking of metals is the calculation's, and may not hold in real contacts. The 25 electron barriers that were calculated at 0.6 eV or less, with 1.5 eV or more for holes, were 0.5 eV too low on average. About a fifth of the library was added after this comparison: most of its magnets, ordered alloys and semimetals, every crystal of over 24 atoms, and those with Pr, Nd or a noble gas. Eleven electron barriers with those metals, seven of them Cr's, were then 0.77 eV off, or 0.43 without Cr on BN, which was 2.2 eV too low. Three more were stopped unfinished.", "properties": {"electron barrier": {"bar": "missed, with an error in a change of substrate of 0.63 eV, against a bar of 0.40 and 1.31 for predicting no change", "least_change_taken_as_resolved": "0.65 eV"}, "hole barrier": {"bar": "missed, with an error in a change of substrate of 0.80 eV, against a bar of 0.40 and 1.71 for predicting no change", "least_change_taken_as_resolved": "0.8 eV"}}, "failed": {"a barrier's change between two metals on one substrate": "an error of 0.44 eV, against a bar of 0.40 and 0.38 for predicting no change", "work of separation": "an error in a change of 1.04 J/m², against a bar of 0.45 and 0.54 for predicting no change"}}, "known_limit": "Against measurements of liquid metals on crystals with a gap, this method's works of separation did worse than predicting no change. They are those of ideal, clean faces, and can be many times the measured ones, above all on diamond, SiC and nitrides.", "warnings": ["Nothing tests how far the two crystals would react in time, or whether this interface could be grown. Other faces, endings or oxygen contents can give very different values."], "caution": "Some of these results are doubtful; see the notes after them.", "substrate": {"formula": "SnO2", "space_group": "P4_2/mnm", "lattice_lengths_A": [4.752, 4.752, 3.205], "face": "(100)", "cells_in_the_ending": 1, "outer_planes_before_relaxing": "O, Sn at 0.9 Å, O at 1.8 Å, O at 2.4 Å", "on_the_relaxed_bare_face": "each element's outermost atom lies at a depth of 0.0 Å for O and 1.0 Å for Sn", "hse06_gap_eV": 2.85, "r2scan_rvv10_gap_without_spin_orbit_coupling_eV": 1.75, "spin_orbit_coupling_included": true, "bare_ionisation_energy_eV": 9.29, "bare_electron_affinity_eV": 6.43}, "film": {"formula": "VIr3", "space_group": "Pm-3m", "lattice_lengths_A": [3.8, 3.8, 3.8], "face": "(110)", "cells_in_the_ending": 1, "outer_planes_before_relaxing": "VIr, Ir₂ at 1.3 Å, VIr at 2.7 Å", "on_the_relaxed_bare_face": "each element's outermost atom lies at a depth of 0.0 Å for Ir and 0.1 Å for V", "note": "The lattice lengths are the unstrained crystal's, and the bare levels the strained film's.", "bare_work_function_eV": 4.35}, "fit": "3 cells of VIr₃(110) on 4 of SnO₂(100), with [1-11] along [001], in 60.9 Å² and 156 atoms; the film is strained by +2.1% and −2.6% in the plane and +0.2% along its normal", "values": {"electron_barrier_eV": -0.18, "hole_barrier_eV": 3.03, "work_of_separation_J_per_m2": 2.68, "shortest_distance_across_A": 1.74, "interface_dipole_eV": -1.9}, "standard_errors": {"electron_barrier_eV": 0.2, "hole_barrier_eV": 0.2, "interface_dipole_eV": 0.2}, "definitions": {"electron_barrier_eV": "The substrate's conduction edge less the Fermi level.", "hole_barrier_eV": "The Fermi level less the substrate's valence edge.", "work_of_separation_J_per_m2": "The energy to part the interface into two relaxed slabs, with the film still strained.", "shortest_distance_across_A": "The shortest distance between an atom of the substrate and one of the film.", "interface_dipole_eV": "How far joining raises the film's levels against the substrate's, from where a common vacuum level puts them.", "standard_errors": "Rough allowances for tied endings, a field in a slab, charge in r²SCAN's bands or a semimetal's gap on the k-mesh. They aren't statistical, and leave out the method's own error."}, "search": ["the learned potential PET-MAD, with D3's dispersion, relaxed 32 placings of 2 pairs of endings, and has a work of separation of 2.75 J/m² for this one", "SnO₂ ends, before relaxing and in one cell of its face, in O, Sn at 0.9 Å, O at 1.8 Å, O at 2.4 Å", "VIr₃ ends, before relaxing and in one cell of its face, in VIr, Ir₂ at 1.3 Å, VIr at 2.7 Å"], "other_endings": ["in the same DFT with VIr₃ ending in Ir₂, VIr at 1.3 Å, Ir₂ at 2.7 Å, which ranks 0.53 J/m² behind: electron barrier 0.16 eV, hole barrier 2.69 eV, dipole −1.82 eV and work of separation 2.16 J/m², with a bare work function of 4.77 eV for VIr₃ and Ir–O nearest across (its joined cell's furthest atom, of O, moved 0.37 Å; less sure, for charge in r²SCAN's own bands)"], "bonding": "shortest distance across 1.74 Å (V–O, the film's atom first); contacts within 1.17 times their covalent radii and 0.7 Å of both atoms' shortest: V–O 6.6 per nm² at 1.74–2.06 Å, Ir–O 1.6 per nm² at 1.98 Å, Ir–Sn 4.9 per nm² at 2.63–2.81 Å, V–Sn 1.6 per nm² at 2.95 Å", "structure": {"cell_A": [[6.41, 0.0, 0.0], [0.0, 9.504, 0.0], [0.0, 0.0, 46.08]], "symbols": "O Sn O O Sn O O Sn O O Sn O O Sn O O Sn O O Sn O O Sn O O Sn O O Sn O O Sn O O Sn O O Sn O O Sn O O Sn O O Sn O O Sn O O Sn O O Sn O O Sn O O Sn O O Sn O O Sn O O Sn O O Sn O O Sn O O Sn O O Sn O O Sn O O Sn O O Sn O O Sn O Ir Ir V Ir Ir Ir V Ir Ir Ir V Ir Ir Ir V Ir Ir Ir V Ir Ir Ir V Ir Ir Ir V Ir Ir Ir V Ir Ir Ir V Ir Ir Ir V Ir Ir Ir V Ir Ir Ir V Ir Ir Ir V Ir Ir Ir V Ir Ir Ir V Ir", "substrate_atoms": 96, "positions_from_the_learned_potential_A": [[6.41, 1.73, 6.99], [1.6, 2.32, 8.03], [0.0, 3.43, 8.89], [1.6, 0.97, 9.55], [6.41, 0.01, 10.43], [1.6, 3.82, 11.34], [0.0, 1.45, 11.89], [1.6, 2.38, 12.8], [0.0, 3.3, 13.73], [1.6, 0.92, 14.25], [0.0, 0.0, 15.18], [1.6, 3.83, 16.1], [0.0, 1.45, 16.63], [1.6, 2.38, 17.55], [0.0, 3.3, 18.48], [1.6, 0.92, 19.01], [0.0, 0.0, 19.93], [1.6, 3.85, 20.87], [6.4, 1.5, 21.37], [1.59, 2.39, 22.28], [0.03, 3.3, 23.29], [1.53, 0.92, 23.74], [6.38, 9.49, 24.8], [3.07, 1.2, 26.12], [6.41, 6.48, 6.99], [1.6, 7.07, 8.03], [0.0, 8.18, 8.89], [1.6, 5.72, 9.55], [6.41, 4.76, 10.43], [1.6, 8.57, 11.34], [0.0, 6.2, 11.89], [1.6, 7.13, 12.8], [0.0, 8.05, 13.73], [1.6, 5.68, 14.25], [0.0, 4.75, 15.18], [1.6, 8.58, 16.1], [0.0, 6.2, 16.63], [1.6, 7.13, 17.55], [0.0, 8.05, 18.48], [1.6, 5.68, 19.01], [0.0, 4.75, 19.93], [1.6, 8.59, 20.87], [6.39, 6.19, 21.4], [1.58, 7.11, 22.27], [0.01, 8.04, 23.3], [1.58, 5.67, 23.71], [0.06, 4.68, 24.78], [1.79, 8.5, 25.56], [3.2, 1.73, 6.99], [4.81, 2.32, 8.03], [3.2, 3.43, 8.89], [4.81, 0.97, 9.55], [3.2, 0.01, 10.43], [4.81, 3.82, 11.34], [3.2, 1.45, 11.89], [4.81, 2.38, 12.8], [3.2, 3.3, 13.73], [4.81, 0.92, 14.25], [3.2, 0.0, 15.18], [4.81, 3.83, 16.1], [3.2, 1.45, 16.63], [4.81, 2.38, 17.55], [3.2, 3.3, 18.48], [4.81, 0.92, 19.01], [3.2, 0.0, 19.93], [4.81, 3.85, 20.88], [3.21, 1.43, 21.44], [4.81, 2.42, 22.31], [3.18, 3.29, 23.28], [4.87, 0.95, 23.73], [3.22, 0.03, 24.4], [4.75, 3.4, 25.47], [3.2, 6.48, 6.99], [4.81, 7.07, 8.03], [3.2, 8.18, 8.89], [4.81, 5.72, 9.55], [3.2, 4.76, 10.43], [4.81, 8.57, 11.34], [3.2, 6.2, 11.89], [4.81, 7.13, 12.8], [3.2, 8.05, 13.73], [4.81, 5.68, 14.25], [3.2, 4.75, 15.18], [4.81, 8.58, 16.1], [3.2, 6.2, 16.63], [4.81, 7.13, 17.55], [3.2, 8.05, 18.48], [4.81, 5.68, 19.01], [3.2, 4.75, 19.93], [4.82, 8.59, 20.88], [3.23, 6.17, 21.42], [4.83, 7.11, 22.32], [3.19, 8.0, 23.14], [4.85, 5.66, 23.9], [3.19, 4.8, 24.7], [4.66, 8.4, 25.41], [2.04, 2.02, 39.08], [6.21, 3.6, 39.09], [4.12, 2.81, 37.95], [6.26, 1.23, 37.82], [6.26, 3.61, 36.48], [1.98, 2.02, 36.48], [6.26, 1.23, 35.19], [4.12, 2.81, 35.14], [1.99, 2.02, 33.81], [6.26, 3.61, 33.81], [4.12, 2.81, 32.47], [6.26, 1.23, 32.47], [6.26, 3.61, 31.12], [1.99, 2.02, 31.14], [6.28, 1.25, 29.86], [4.13, 2.78, 29.76], [1.95, 2.11, 28.5], [6.27, 3.62, 28.44], [4.1, 2.57, 26.85], [6.27, 1.27, 27.21], [4.18, 5.19, 39.08], [1.94, 6.77, 39.09], [6.26, 5.98, 37.95], [1.99, 4.4, 37.82], [1.99, 6.77, 36.48], [4.12, 5.19, 36.48], [1.99, 4.39, 35.19], [6.26, 5.98, 35.14], [4.12, 5.19, 33.81], [1.99, 6.77, 33.81], [6.26, 5.98, 32.47], [1.99, 4.4, 32.47], [1.99, 6.78, 31.11], [4.12, 5.17, 31.1], [1.98, 4.41, 29.76], [6.25, 5.99, 29.81], [4.06, 5.12, 28.36], [2.04, 6.8, 28.38], [6.24, 5.99, 27.38], [1.86, 4.48, 26.96], [6.31, 8.35, 39.08], [4.07, 0.43, 39.09], [1.99, 9.15, 37.95], [4.12, 7.56, 37.82], [4.13, 0.44, 36.48], [6.25, 8.35, 36.48], [4.12, 7.56, 35.19], [1.99, 9.15, 35.14], [6.26, 8.36, 33.81], [4.12, 0.44, 33.81], [1.99, 9.15, 32.47], [4.12, 7.57, 32.47], [4.12, 0.43, 31.14], [6.26, 8.37, 31.12], [4.12, 7.54, 29.77], [1.98, 9.16, 29.75], [6.26, 8.35, 28.39], [4.17, 0.38, 28.49], [1.98, 9.34, 27.16], [4.2, 7.43, 27.08]], "relaxed_positions_A": [[6.41, 1.73, 6.99], [1.6, 2.32, 8.03], [0.0, 3.43, 8.89], [1.6, 0.97, 9.55], [6.41, 0.01, 10.43], [1.6, 3.82, 11.34], [0.0, 1.45, 11.89], [1.6, 2.38, 12.8], [0.0, 3.3, 13.73], [1.6, 0.92, 14.25], [0.0, 0.0, 15.18], [1.6, 3.83, 16.1], [0.0, 1.45, 16.63], [1.6, 2.38, 17.55], [0.0, 3.3, 18.48], [1.6, 0.92, 19.01], [0.0, 0.0, 19.93], [1.6, 3.84, 20.85], [6.4, 1.5, 21.34], [1.59, 2.38, 22.28], [0.03, 3.3, 23.27], [1.54, 0.9, 23.7], [6.39, 9.49, 24.82], [3.09, 1.24, 26.07], [6.41, 6.48, 6.99], [1.6, 7.07, 8.03], [0.0, 8.18, 8.89], [1.6, 5.72, 9.55], [6.41, 4.76, 10.43], [1.6, 8.57, 11.34], [0.0, 6.2, 11.89], [1.6, 7.13, 12.8], [0.0, 8.05, 13.73], [1.6, 5.68, 14.25], [0.0, 4.75, 15.18], [1.6, 8.58, 16.1], [0.0, 6.2, 16.63], [1.6, 7.13, 17.55], [0.0, 8.05, 18.48], [1.6, 5.68, 19.01], [0.0, 4.75, 19.93], [1.59, 8.57, 20.84], [6.39, 6.2, 21.38], [1.59, 7.1, 22.27], [0.02, 8.03, 23.29], [1.58, 5.66, 23.7], [0.06, 4.67, 24.78], [1.84, 8.51, 25.57], [3.2, 1.73, 6.99], [4.81, 2.32, 8.03], [3.2, 3.43, 8.89], [4.81, 0.97, 9.55], [3.2, 0.01, 10.43], [4.81, 3.82, 11.34], [3.2, 1.45, 11.89], [4.81, 2.38, 12.8], [3.2, 3.3, 13.73], [4.81, 0.92, 14.25], [3.2, 0.0, 15.18], [4.81, 3.83, 16.1], [3.2, 1.45, 16.63], [4.81, 2.38, 17.55], [3.2, 3.3, 18.48], [4.81, 0.92, 19.01], [3.2, 0.0, 19.93], [4.81, 3.84, 20.86], [3.21, 1.44, 21.4], [4.81, 2.41, 22.3], [3.18, 3.3, 23.25], [4.88, 0.92, 23.68], [3.23, 0.04, 24.4], [4.74, 3.39, 25.47], [3.2, 6.48, 6.99], [4.81, 7.07, 8.03], [3.2, 8.18, 8.89], [4.81, 5.72, 9.55], [3.2, 4.76, 10.43], [4.81, 8.57, 11.34], [3.2, 6.2, 11.89], [4.81, 7.13, 12.8], [3.2, 8.05, 13.73], [4.81, 5.68, 14.25], [3.2, 4.75, 15.18], [4.81, 8.58, 16.1], [3.2, 6.2, 16.63], [4.81, 7.13, 17.55], [3.2, 8.05, 18.48], [4.81, 5.68, 19.01], [3.2, 4.75, 19.93], [4.82, 8.58, 20.86], [3.23, 6.17, 21.4], [4.83, 7.11, 22.33], [3.2, 8.03, 23.11], [4.83, 5.65, 23.88], [3.18, 4.78, 24.72], [4.66, 8.38, 25.39], [2.03, 2.03, 39.1], [6.2, 3.62, 39.1], [4.11, 2.83, 37.97], [6.25, 1.25, 37.83], [6.25, 3.62, 36.49], [1.97, 2.03, 36.49], [6.25, 1.24, 35.21], [4.11, 2.83, 35.15], [1.97, 2.04, 33.83], [6.24, 3.62, 33.83], [4.11, 2.83, 32.48], [6.24, 1.25, 32.48], [6.24, 3.62, 31.14], [1.98, 2.04, 31.15], [6.26, 1.27, 29.88], [4.1, 2.81, 29.77], [1.94, 2.09, 28.52], [6.25, 3.62, 28.48], [4.09, 2.57, 26.86], [6.27, 1.28, 27.22], [4.16, 5.2, 39.1], [1.92, 6.79, 39.1], [6.24, 6.0, 37.97], [1.97, 4.41, 37.83], [1.98, 6.79, 36.49], [4.1, 5.2, 36.49], [1.97, 4.41, 35.21], [6.24, 6.0, 35.15], [4.11, 5.21, 33.83], [1.97, 6.79, 33.83], [6.24, 6.0, 32.48], [1.97, 4.41, 32.48], [1.98, 6.79, 31.13], [4.11, 5.19, 31.13], [1.97, 4.42, 29.71], [6.25, 5.99, 29.82], [4.07, 5.17, 28.4], [2.03, 6.81, 28.44], [6.23, 6.03, 27.39], [1.83, 4.53, 26.96], [6.3, 8.37, 39.1], [4.06, 0.45, 39.1], [1.97, 9.17, 37.97], [4.11, 7.58, 37.83], [4.11, 0.45, 36.49], [6.24, 8.37, 36.49], [4.11, 7.58, 35.21], [1.97, 9.17, 35.15], [6.24, 8.37, 33.83], [4.11, 0.45, 33.83], [1.97, 9.17, 32.48], [4.11, 7.58, 32.48], [4.1, 0.44, 31.14], [6.25, 8.38, 31.14], [4.11, 7.56, 29.73], [1.98, 9.16, 29.76], [6.26, 8.37, 28.39], [4.15, 0.41, 28.51], [2.0, 9.37, 27.16], [4.2, 7.44, 27.07]], "largest_force_eV_per_A": 0.038}, "notes_on_the_results": {"warnings": ["The Fermi level has reached r²SCAN's own conduction band, whose carriers hold it back, so the barriers are less sure. The edges are read just behind the relaxed atoms.", "A negative barrier's size isn't reliable, since the edges were corrected after the charge had settled, and the k-mesh misses the band's extremum. It means that there is little or no barrier, and that the other is about the gap.", "The joined cell has rearranged, moving an atom of O in SnO₂ by 3.0 Å, and another search could end elsewhere.", "The crystals have begun to react or mix, and the values include that. These atoms have lost at least half of their shortest bonds to their own crystal, and are bonded to the other: 1 O of SnO₂ (from Sn to V)."]}, "run_times": ["structure search with the learned potential PET-MAD and D3 (156 atoms): 491 s on 16 vCPUs (AMD EPYC).", "r²SCAN+rVV10 potentials and edges of a bulk crystal in our DFT code (6 atoms): 6 s on 16 vCPUs (Intel Xeon).", "HSE06 band edges of a bulk crystal in our DFT code (6 atoms): 5 s on 16 vCPUs (AMD EPYC).", "r²SCAN+rVV10 relaxation of a slab in our DFT code, 5 runs (60 to 156 atoms): 57 to 1,495 s each on 16 vCPUs (AMD EPYC, Intel Xeon).", "r²SCAN+rVV10 single point of a slab in our DFT code, 2 runs (156 atoms): 283 to 300 s each on 60 vCPUs (AMD EPYC, Intel Xeon).", "r²SCAN+rVV10 single point of a slab in our DFT code, 3 runs (60 to 96 atoms): 63 to 89 s each on 16 vCPUs (AMD EPYC, Intel Xeon)."]}